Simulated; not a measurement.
{"material": "Pm-3n V₃Si(100) on P-42₁m BaS₃(001)", "family": "metals on semiconductors and insulators", "design": {"substrate": "BaS3", "film": "V3Si", "fit": 1}, "method": "One abrupt interface between two stoichiometric slabs in vacuum, at 0 K, with the film strained to the substrate. Indices are on the axes of each space group's standard setting. Each crystal was relaxed beforehand in r²SCAN+rVV10 in VASP. The learned potential PET-MAD ranked its faces and endings, and with D3 chose the arrangement, and but for magnetic metals and some other magnets set the film's thinning and inner displacements and each slab's far face, which DFT holds as they are. r²SCAN+rVV10 in our DFT code (PAW, 480 eV, dipole correction) relaxed up to 6 Å on each side of the interface, and the same atoms of each slab alone, for up to three pairs of endings. The values are those of the pair with the highest work of separation less the cost of its two cuts, which is the potential's less what the bare slabs gain in DFT. Band edges are those of the unstrained bulk crystals in HSE06, plus any spin–orbit shift from r²SCAN in VASP, lined up by the atoms' potentials in each slab's middle, and followed to the interface along any field there.", "check_against_measurements": {"summary": "The barriers were compared with published measurements on 249 pairs, whatever face was measured and with a pair's two barriers related by its measured gap, and were 0.45 eV off for electrons and 0.53 for holes (root mean square), with the largest misses on wide gaps. Their differences between two substrates under one metal beat predicting none, though for electrons only narrowly without the gaps of over 5 eV, but those between two metals on one substrate didn't: they were 0.44 eV off against 0.38, though 70% of those measured at 0.2 eV or more had the right sign. The works were compared with those of 62 pairs, mostly from liquid drops on ceramics or glass and then raised by 28% (the median by which the solid metals' calculated surface energies exceed their liquids' measured surface tensions), and were 0.76 J/m² too high on average, most of all on nitrides, SiC and diamond, and their differences were worse than predicting none (1.04 against 0.54 J/m²). The dipole is unchecked. Where two metals' barriers were calculated to differ by 0.65 eV or more, the measured difference was typically a third of that, so a ranking of metals is the calculation's, and may not hold in real contacts. The 25 electron barriers that were calculated at 0.6 eV or less, with 1.5 eV or more for holes, were 0.5 eV too low on average. About a fifth of the library was added after this comparison: most of its magnets, ordered alloys and semimetals, every crystal of over 24 atoms, and those with Pr, Nd or a noble gas. Eleven electron barriers with those metals, seven of them Cr's, were then 0.77 eV off, or 0.43 without Cr on BN, which was 2.2 eV too low. Three more were stopped unfinished.", "properties": {"electron barrier": {"bar": "missed, with an error in a change of substrate of 0.63 eV, against a bar of 0.40 and 1.31 for predicting no change", "least_change_taken_as_resolved": "0.65 eV"}, "hole barrier": {"bar": "missed, with an error in a change of substrate of 0.80 eV, against a bar of 0.40 and 1.71 for predicting no change", "least_change_taken_as_resolved": "0.8 eV"}}, "failed": {"a barrier's change between two metals on one substrate": "an error of 0.44 eV, against a bar of 0.40 and 0.38 for predicting no change", "work of separation": "an error in a change of 1.04 J/m², against a bar of 0.45 and 0.54 for predicting no change"}}, "known_limit": "Against measurements of liquid metals on crystals with a gap, this method's works of separation did worse than predicting no change. They are those of ideal, clean faces, and can be many times the measured ones, above all on diamond, SiC and nitrides.", "warnings": ["V₃Si is taken to have no magnetic order, and so has no spin here, whether or not r²SCAN would give it a moment.", "Nothing tests how far the two crystals would react in time, or whether this interface could be grown. Other faces, endings or oxygen contents can give very different values."], "caution": "Some of these results are doubtful; see the notes after them.", "substrate": {"formula": "BaS3", "space_group": "P-42_1m", "lattice_lengths_A": [6.869, 6.869, 4.164], "face": "(001)", "cells_in_the_ending": 1, "outer_planes_before_relaxing": "S₂, S at 1.1 Å, Ba₂ at 2.0 Å, S at 2.9 Å (the cut goes through a plane of S₄, and leaves it partly filled, with S₂)", "on_the_relaxed_bare_face": "each element's outermost atom lies at a depth of 0.0 Å for S and 1.8 Å for Ba", "hse06_gap_eV": 2.45, "r2scan_rvv10_gap_without_spin_orbit_coupling_eV": 1.77, "spin_orbit_coupling_included": true, "bare_ionisation_energy_eV": 6.48, "bare_electron_affinity_eV": 4.03}, "film": {"formula": "V3Si", "space_group": "Pm-3n", "lattice_lengths_A": [4.673, 4.673, 4.673], "face": "(100)", "cells_in_the_ending": 1, "outer_planes_before_relaxing": "V, V₂Si at 1.2 Å, V at 2.3 Å", "on_the_relaxed_bare_face": "each element's outermost atom lies at a depth of 0.0 Å for V and 1.0 Å for Si", "note": "The lattice lengths are the unstrained crystal's, and the bare levels the strained film's.", "bare_work_function_eV": 3.84}, "fit": "2 cells of V₃Si(100) on 1 of BaS₃(001), with [01-1] along [100], in 47.2 Å² and 80 atoms; the film is strained by +3.9% and +3.9% in the plane and −3.0% along its normal", "values": {"electron_barrier_eV": 0.46, "hole_barrier_eV": 1.99, "work_of_separation_J_per_m2": 3.67, "shortest_distance_across_A": 2.3, "interface_dipole_eV": -0.65}, "standard_errors": {}, "definitions": {"electron_barrier_eV": "The substrate's conduction edge less the Fermi level.", "hole_barrier_eV": "The Fermi level less the substrate's valence edge.", "work_of_separation_J_per_m2": "The energy to part the interface into two relaxed slabs, with the film still strained.", "shortest_distance_across_A": "The shortest distance between an atom of the substrate and one of the film.", "interface_dipole_eV": "How far joining raises the film's levels against the substrate's, from where a common vacuum level puts them."}, "search": ["the learned potential PET-MAD, with D3's dispersion, relaxed 32 placings of 2 pairs of endings, and has a work of separation of 3.87 J/m² for this one", "BaS₃ ends, before relaxing and in one cell of its face, in S₂, S at 1.1 Å, Ba₂ at 2.0 Å, S at 2.9 Å (the cut goes through a plane of S₄, and leaves it partly filled, with S₂)", "V₃Si ends, before relaxing and in one cell of its face, in V, V₂Si at 1.2 Å, V at 2.3 Å"], "other_endings": ["in the same DFT with V₃Si ending in V₂Si, V at 1.2 Å, V₂Si at 2.3 Å, which ranks 0.54 J/m² behind: electron barrier 0.57 eV, hole barrier 1.88 eV, dipole −0.10 eV and work of separation 3.07 J/m², with a bare work function of 4.50 eV for V₃Si and Si–S nearest across (its joined cell's furthest atom, of S, moved 2.46 Å; less sure, for a rearranged joined cell and the start of a reaction or of mixing)"], "bonding": "shortest distance across 2.30 Å (Si–S, the film's atom first); contacts within 1.17 times their covalent radii and 0.7 Å of both atoms' shortest: Si–S 2.1 per nm² at 2.30 Å, V–S 25.4 per nm² at 2.34–2.79 Å", "structure": {"cell_A": [[6.869, 0.0, 0.0], [0.0, 6.869, 0.0], [0.0, 0.0, 44.8]], "symbols": "S S S Ba Ba S S S S S S Ba Ba S S S S S S Ba Ba S S S S S S Ba Ba S S S S S S Ba Ba S S S V V Si V V V Si V V V Si V V V Si V V V Si V V V Si V V V Si V V V Si V V V Si V V V Si V", "substrate_atoms": 40, "positions_from_the_learned_potential_A": [[1.2, 4.65, 6.74], [5.65, 2.23, 6.73], [6.86, 3.44, 7.9], [6.86, 0.01, 8.59], [3.43, 3.44, 8.59], [3.44, 0.0, 9.46], [2.2, 1.24, 10.56], [4.67, 5.63, 10.56], [1.24, 4.68, 10.82], [5.62, 2.19, 10.83], [6.87, 3.43, 11.94], [0.0, 0.0, 12.8], [3.43, 3.43, 12.8], [3.43, 0.0, 13.67], [2.2, 1.23, 14.79], [4.67, 5.64, 14.79], [1.23, 4.67, 14.98], [5.64, 2.2, 14.98], [0.0, 3.43, 16.1], [0.0, 0.0, 16.97], [3.43, 3.43, 16.97], [3.43, 0.0, 17.83], [2.2, 1.23, 18.95], [4.67, 5.64, 18.95], [1.23, 4.67, 19.14], [5.64, 2.2, 19.14], [0.0, 3.43, 20.27], [0.0, 0.0, 21.13], [3.43, 3.43, 21.13], [3.43, 0.0, 22.06], [2.2, 1.22, 23.22], [4.69, 5.66, 23.19], [1.19, 4.66, 23.36], [5.63, 2.15, 23.3], [6.83, 3.37, 24.45], [0.02, 0.04, 25.3], [3.48, 3.49, 25.15], [5.17, 5.21, 27.34], [4.53, 1.41, 27.13], [1.41, 4.61, 27.15], [0.1, 5.49, 38.04], [5.45, 0.13, 38.03], [1.06, 1.09, 38.07], [2.78, 6.25, 37.1], [0.19, 0.22, 35.83], [1.94, 1.97, 35.83], [1.06, 4.53, 35.88], [2.78, 6.25, 34.76], [0.18, 5.42, 33.61], [5.38, 0.21, 33.61], [1.06, 1.1, 33.61], [2.77, 6.25, 32.51], [0.18, 0.22, 31.31], [1.92, 1.96, 31.34], [1.04, 4.54, 31.36], [2.78, 6.27, 30.1], [0.19, 5.44, 29.08], [5.4, 0.23, 29.07], [1.07, 1.11, 29.03], [2.98, 6.3, 27.95], [3.53, 2.06, 38.04], [2.01, 3.56, 38.03], [4.49, 4.52, 38.07], [6.21, 2.81, 37.1], [3.62, 3.66, 35.83], [5.37, 5.41, 35.83], [4.5, 1.1, 35.88], [6.21, 2.81, 34.76], [3.62, 1.98, 33.61], [1.95, 3.65, 33.61], [4.5, 4.53, 33.61], [6.22, 2.81, 32.51], [3.59, 3.62, 31.45], [5.37, 5.41, 31.36], [4.51, 1.08, 31.36], [6.23, 2.82, 30.08], [3.58, 1.96, 29.19], [1.92, 3.61, 29.19], [4.38, 4.41, 29.31], [6.24, 3.01, 27.93]], "relaxed_positions_A": [[1.2, 4.65, 6.74], [5.65, 2.23, 6.73], [6.86, 3.44, 7.9], [6.86, 0.01, 8.59], [3.43, 3.44, 8.59], [3.44, 0.0, 9.46], [2.2, 1.24, 10.56], [4.67, 5.63, 10.56], [1.24, 4.68, 10.82], [5.62, 2.19, 10.83], [6.87, 3.43, 11.94], [0.0, 0.0, 12.8], [3.43, 3.43, 12.8], [3.43, 0.0, 13.67], [2.2, 1.23, 14.79], [4.67, 5.64, 14.79], [1.23, 4.67, 14.98], [5.64, 2.2, 14.98], [0.0, 3.43, 16.1], [0.0, 0.0, 16.97], [3.43, 3.43, 16.97], [3.43, 0.0, 17.83], [2.2, 1.23, 18.95], [4.67, 5.64, 18.95], [1.23, 4.67, 19.14], [5.64, 2.2, 19.14], [0.0, 3.43, 20.27], [0.0, 0.0, 21.13], [3.43, 3.43, 21.13], [3.43, 0.0, 22.02], [2.2, 1.23, 23.16], [4.68, 5.65, 23.15], [1.21, 4.67, 23.31], [5.62, 2.15, 23.24], [6.83, 3.38, 24.41], [0.0, 0.04, 25.3], [3.47, 3.49, 25.22], [5.21, 5.22, 27.31], [4.54, 1.37, 27.11], [1.42, 4.66, 27.12], [0.12, 5.52, 38.05], [5.47, 0.16, 38.05], [1.08, 1.12, 38.09], [2.8, 6.28, 37.12], [0.21, 0.25, 35.84], [1.96, 2.0, 35.85], [1.08, 4.56, 35.9], [2.8, 6.28, 34.78], [0.2, 5.45, 33.63], [5.4, 0.24, 33.63], [1.09, 1.13, 33.63], [2.78, 6.27, 32.53], [0.19, 0.23, 31.36], [1.93, 1.97, 31.32], [1.05, 4.55, 31.37], [2.8, 6.27, 30.11], [0.19, 5.42, 29.07], [5.38, 0.22, 29.08], [1.06, 1.11, 29.05], [3.0, 6.33, 27.93], [3.56, 2.09, 38.05], [2.04, 3.59, 38.05], [4.51, 4.55, 38.09], [6.23, 2.84, 37.12], [3.64, 3.69, 35.84], [5.4, 5.44, 35.85], [4.52, 1.13, 35.9], [6.24, 2.84, 34.78], [3.64, 2.01, 33.63], [1.97, 3.68, 33.63], [4.52, 4.56, 33.63], [6.22, 2.82, 32.54], [3.59, 3.63, 31.46], [5.4, 5.44, 31.32], [4.51, 1.09, 31.37], [6.22, 2.84, 30.1], [3.58, 1.97, 29.17], [1.91, 3.62, 29.16], [4.36, 4.41, 29.29], [6.22, 2.98, 27.94]], "largest_force_eV_per_A": 0.045}, "notes_on_the_results": {"warnings": ["BaS₃'s bare levels, and so the dipole, are those of its partly filled plane, and may be far from a real surface's. So may the line-up, where the crystals hardly bond.", "The joined cell has rearranged, moving an atom of S in BaS₃ by 3.8 Å, and another search could end elsewhere.", "The crystals have begun to react or mix, and the values include that. These atoms have lost at least half of their shortest bonds to their own crystal, and are bonded to the other: 1 S of BaS₃ (from S to Si) and 2 S of BaS₃ (from S to V)."]}, "run_times": ["structure search with the learned potential PET-MAD and D3 (80 atoms): 202 s on 16 vCPUs (AMD EPYC).", "r²SCAN+rVV10 potentials and edges of a bulk crystal in our DFT code (8 atoms): 10 s on 16 vCPUs (Intel Xeon).", "HSE06 band edges of a bulk crystal in our DFT code (8 atoms): 15 s on 16 vCPUs (Intel Xeon).", "r²SCAN+rVV10 relaxation of a slab in our DFT code, 5 runs (40 to 80 atoms): 24 to 102 s each on 16 vCPUs (AMD EPYC, Intel Xeon).", "r²SCAN+rVV10 single point of a slab in our DFT code, 5 runs (40 to 80 atoms): 42 to 254 s each on 16 vCPUs (AMD EPYC, Intel Xeon)."]}